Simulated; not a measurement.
{"material": "Fm-3m LaTe(100) on P-4m2 AlGaAs₂(001) [zincblende (100)]", "family": "metals on semiconductors and insulators", "design": {"substrate": "AlGaAs2", "film": "LaTe", "fit": 1}, "method": "One abrupt interface between two stoichiometric slabs in vacuum, at 0 K, with the film strained to the substrate. Indices are on the axes of each space group's standard setting. Each crystal was relaxed beforehand in r²SCAN+rVV10 in VASP. The learned potential PET-MAD ranked its faces and endings, and with D3 chose the arrangement, and but for magnetic metals and some other magnets set the film's thinning and inner displacements and each slab's far face, which DFT holds as they are. r²SCAN+rVV10 in our DFT code (PAW, 480 eV, dipole correction) relaxed up to 6 Å on each side of the interface, and the same atoms of each slab alone, for up to three pairs of endings. The values are those of the pair with the highest work of separation less the cost of its two cuts, which is the potential's less what the bare slabs gain in DFT. Band edges are those of the unstrained bulk crystals in HSE06, plus any spin–orbit shift from r²SCAN in VASP, lined up by the atoms' potentials in each slab's middle, and followed to the interface along any field there.", "check_against_measurements": {"summary": "The barriers were compared with published measurements on 249 pairs, whatever face was measured and with a pair's two barriers related by its measured gap, and were 0.45 eV off for electrons and 0.53 for holes (root mean square), with the largest misses on wide gaps. Their differences between two substrates under one metal beat predicting none, though for electrons only narrowly without the gaps of over 5 eV, but those between two metals on one substrate didn't: they were 0.44 eV off against 0.38, though 70% of those measured at 0.2 eV or more had the right sign. The works were compared with those of 62 pairs, mostly from liquid drops on ceramics or glass and then raised by 28% (the median by which the solid metals' calculated surface energies exceed their liquids' measured surface tensions), and were 0.76 J/m² too high on average, most of all on nitrides, SiC and diamond, and their differences were worse than predicting none (1.04 against 0.54 J/m²). The dipole is unchecked. Where two metals' barriers were calculated to differ by 0.65 eV or more, the measured difference was typically a third of that, so a ranking of metals is the calculation's, and may not hold in real contacts. The 25 electron barriers that were calculated at 0.6 eV or less, with 1.5 eV or more for holes, were 0.5 eV too low on average. About a fifth of the library was added after this comparison: most of its magnets, ordered alloys and semimetals, every crystal of over 24 atoms, and those with Pr, Nd or a noble gas. Eleven electron barriers with those metals, seven of them Cr's, were then 0.77 eV off, or 0.43 without Cr on BN, which was 2.2 eV too low. Three more were stopped unfinished.", "properties": {"electron barrier": {"bar": "missed, with an error in a change of substrate of 0.63 eV, against a bar of 0.40 and 1.31 for predicting no change", "least_change_taken_as_resolved": "0.65 eV"}, "hole barrier": {"bar": "missed, with an error in a change of substrate of 0.80 eV, against a bar of 0.40 and 1.71 for predicting no change", "least_change_taken_as_resolved": "0.8 eV"}}, "failed": {"a barrier's change between two metals on one substrate": "an error of 0.44 eV, against a bar of 0.40 and 0.38 for predicting no change", "work of separation": "an error in a change of 1.04 J/m², against a bar of 0.45 and 0.54 for predicting no change"}}, "warnings": ["Under this face, AlGaAs₂'s ordered cell has planes with unlike shares of Ga and Al, where a random alloy's are alike. So its bare levels and the values belong to this ordering and ending, and needn't be the alloy's.", "AlGaAs₂ is a small ordered cell, which stands for a crystal whose mixed atoms are usually disordered. Its gap and band edges may differ from a random one's by a few tenths of an eV.", "Nothing tests how far the two crystals would react in time, or whether this interface could be grown. Other faces, endings or oxygen contents can give very different values."], "caution": "Some of these results are doubtful; see the notes after them.", "substrate": {"formula": "AlGaAs2", "space_group": "P-4m2", "lattice_lengths_A": [3.996, 3.996, 5.672], "face": "(001)", "cells_in_the_ending": 2, "outer_planes_before_relaxing": "Ga, As₂ at 1.4 Å, Al₂ at 2.8 Å", "on_the_relaxed_bare_face": "each element's outermost atom lies at a depth of 0.0 Å for Ga, 0.1 Å for As and 1.6 Å for Al", "hse06_gap_eV": 1.75, "r2scan_rvv10_gap_without_spin_orbit_coupling_eV": 1.46, "spin_orbit_coupling_included": true, "bare_ionisation_energy_eV": 5.2, "bare_electron_affinity_eV": 3.45}, "film": {"formula": "LaTe", "space_group": "Fm-3m", "lattice_lengths_A": [6.466, 6.466, 6.466], "face": "(100)", "cells_in_the_ending": 1, "outer_planes_before_relaxing": "LaTe, LaTe at 3.2 Å", "on_the_relaxed_bare_face": "each element's outermost atom lies at a depth of 0.0 Å for Te and 0.6 Å for La", "note": "The lattice lengths are the unstrained crystal's, and the bare levels the strained film's.", "bare_work_function_eV": 3.04}, "fit": "8 cells of LaTe(100) on 10 of AlGaAs₂(001), with [010] along [1-30], in 159.7 Å² and 224 atoms; the film is strained by −2.3% and −2.3% in the plane and +0.7% along its normal", "values": {"electron_barrier_eV": 0.85, "hole_barrier_eV": 0.9, "work_of_separation_J_per_m2": 1.06, "shortest_distance_across_A": 2.88, "interface_dipole_eV": -1.26}, "standard_errors": {}, "definitions": {"electron_barrier_eV": "The substrate's conduction edge less the Fermi level.", "hole_barrier_eV": "The Fermi level less the substrate's valence edge.", "work_of_separation_J_per_m2": "The energy to part the interface into two relaxed slabs, with the film still strained.", "shortest_distance_across_A": "The shortest distance between an atom of the substrate and one of the film.", "interface_dipole_eV": "How far joining raises the film's levels against the substrate's, from where a common vacuum level puts them."}, "search": ["the learned potential PET-MAD, with D3's dispersion, relaxed 32 placings, and has a work of separation of 1.04 J/m² for this one", "AlGaAs₂(001) is made neutral by a partly filled outer plane, and ends, before relaxing and in 2 cells of its face, in Ga, As₂ at 1.4 Å, Al₂ at 2.8 Å", "LaTe ends, before relaxing and in one cell of its face, in LaTe, LaTe at 3.2 Å", "AlGaAs₂'s indices are on its ordered cell's axes, and its (001) is the (100) face of its parent zincblende"], "other_endings": [], "bonding": "shortest distance across 2.88 Å (La–Ga, the film's atom first); contacts within 1.17 times their covalent radii and 0.7 Å of both atoms' shortest: La–Ga 6.3 per nm² at 2.88–3.53 Å, La–As 9.4 per nm² at 2.91–3.57 Å, Te–Ga 0.6 per nm² at 2.91 Å, La–Al 1.3 per nm² at 3.63–3.72 Å", "structure": {"cell_A": [[-3.996, 11.988, 0.0], [-11.988, -3.996, 0.0], [0.0, 0.0, 48.0]], "symbols": "Ga As As Al Al As As Ga Ga As As Al Al As As Ga Ga As As Al Al As As Ga Ga As As Al Al As As Ga Ga As As Al Al As As Ga Ga As As Al Al As As Ga Ga As As Al Al As As Ga Ga As As Al Al As As Ga Ga As As Al Al As As Ga Ga As As Al Al As As Ga Ga As As Al Al As As Ga Ga As As Al Al As As Ga Ga As As Al Al As As Ga Ga As As Al Al As As Ga Ga As As Al Al As As Ga Ga As As Al Al As As Ga Ga As As Al Al As As Ga Ga As As Al Al As As Ga Ga As As Al Al As As Ga Ga As As Al Al As As Ga La Te La Te La Te La Te La Te La Te La Te La Te La Te La Te La Te La Te La Te La Te La Te La Te La Te La Te La Te La Te La Te La Te La Te La Te La Te La Te La Te La Te La Te La Te La Te La Te", "substrate_atoms": 160, "positions_from_the_learned_potential_A": [[-7.99, -0.0, 7.25], [-7.99, 5.71, 7.31], [-7.99, 2.28, 7.3], [-9.99, 5.99, 8.8], [-9.99, 1.99, 8.8], [-5.99, 3.99, 10.23], [-10.0, 3.99, 10.23], [-7.99, 0.0, 11.65], [-7.99, 4.0, 11.65], [-7.99, 5.99, 13.07], [-7.99, 2.0, 13.07], [-9.99, 5.99, 14.48], [-9.99, 2.0, 14.48], [-5.99, 4.0, 15.9], [-9.99, 4.0, 15.9], [-7.99, 0.0, 17.32], [-7.99, 4.0, 17.32], [-7.99, 5.99, 18.74], [-7.99, 2.0, 18.74], [-9.99, 5.99, 20.16], [-9.99, 2.0, 20.16], [-5.99, 4.0, 21.57], [-9.99, 4.0, 21.57], [-8.0, -0.0, 22.99], [-7.98, 3.99, 22.91], [-7.97, 5.95, 24.33], [-7.99, 2.05, 24.35], [-9.98, 5.95, 25.68], [-10.02, 2.11, 25.69], [-5.82, 3.93, 27.28], [-10.31, 4.06, 27.19], [-8.13, 3.49, 28.12], [-11.99, 4.0, 7.25], [-7.99, -2.28, 7.31], [-11.99, 6.28, 7.3], [-9.99, -2.0, 8.8], [-13.99, 5.99, 8.8], [-9.98, 7.99, 10.23], [-13.99, 7.99, 10.23], [-11.99, 4.0, 11.65], [-11.99, 7.99, 11.65], [-7.99, -2.0, 13.07], [-11.99, 5.99, 13.07], [-9.99, -2.0, 14.48], [-13.99, 5.99, 14.48], [-9.99, 7.99, 15.9], [-13.99, 7.99, 15.9], [-11.99, 4.0, 17.32], [-11.99, 7.99, 17.32], [-7.99, -2.0, 18.74], [-11.99, 5.99, 18.74], [-9.99, -2.0, 20.16], [-13.99, 5.99, 20.16], [-9.99, 7.99, 21.57], [-13.99, 7.99, 21.57], [-12.0, 4.0, 22.96], [-11.98, 7.98, 22.95], [-7.97, -2.05, 24.37], [-12.02, 6.0, 24.38], [-9.98, -2.08, 25.75], [-13.94, 5.99, 25.89], [-9.46, 7.92, 26.99], [-13.88, 8.01, 27.38], [-11.49, 8.45, 28.04], [-4.0, 11.99, 7.25], [-11.99, 1.71, 7.31], [-11.99, -1.71, 7.3], [-2.0, 5.99, 8.8], [-2.0, 1.99, 8.8], [-9.98, -0.0, 10.23], [-2.0, 3.99, 10.23], [0.0, 0.0, 11.65], [-11.99, 0.0, 11.65], [-11.99, 2.0, 13.07], [-11.99, -2.0, 13.07], [-2.0, 5.99, 14.48], [-2.0, 2.0, 14.48], [-9.99, 0.0, 15.9], [-2.0, 4.0, 15.9], [0.0, 0.0, 17.32], [-11.99, 0.0, 17.32], [-11.99, 2.0, 18.74], [-11.99, -2.0, 18.74], [-2.0, 5.99, 20.16], [-2.0, 2.0, 20.16], [-9.99, 0.0, 21.57], [-2.0, 4.0, 21.57], [-0.02, -0.0, 23.02], [-12.0, -0.04, 23.0], [-12.02, 2.01, 24.36], [-12.06, -2.02, 24.48], [-13.92, 2.06, 25.87], [-2.04, 2.0, 26.01], [-9.71, 0.04, 26.91], [-2.06, 4.12, 27.41], [-11.72, -0.2, 28.13], [-4.0, 4.0, 7.25], [-4.0, 9.7, 7.31], [-4.0, 6.28, 7.3], [-6.0, 9.99, 8.8], [-5.99, 5.99, 8.8], [-13.98, 3.99, 10.23], [-6.0, 7.99, 10.23], [-4.0, 4.0, 11.65], [-4.0, 7.99, 11.65], [-4.0, 9.99, 13.07], [-4.0, 5.99, 13.07], [-5.99, 9.99, 14.48], [-5.99, 5.99, 14.48], [-13.99, 4.0, 15.9], [-5.99, 7.99, 15.9], [-4.0, 4.0, 17.32], [-4.0, 7.99, 17.32], [-4.0, 9.99, 18.74], [-4.0, 5.99, 18.74], [-5.99, 9.99, 20.16], [-5.99, 5.99, 20.16], [-13.99, 4.0, 21.57], [-5.99, 7.99, 21.57], [-3.99, 4.0, 23.03], [-4.0, 8.0, 23.03], [-4.03, 9.99, 24.51], [-3.98, 6.0, 24.47], [-6.09, 10.02, 25.91], [-6.04, 5.93, 25.8], [-13.88, 4.01, 27.41], [-6.24, 7.87, 27.33], [-4.16, 9.16, 27.66], [-7.99, 7.99, 7.25], [-4.0, 1.71, 7.31], [-7.99, 10.27, 7.3], [-6.0, 2.0, 8.8], [-9.99, 9.99, 8.8], [-1.99, -0.0, 10.23], [-6.0, -0.0, 10.23], [-7.99, 7.99, 11.65], [-4.0, 0.0, 11.65], [-4.0, 2.0, 13.07], [-7.99, 9.99, 13.07], [-5.99, 2.0, 14.48], [-9.99, 9.99, 14.48], [-2.0, 0.0, 15.9], [-5.99, 0.0, 15.9], [-7.99, 7.99, 17.32], [-4.0, 0.0, 17.32], [-4.0, 2.0, 18.74], [-7.99, 9.99, 18.74], [-5.99, 2.0, 20.16], [-9.99, 9.99, 20.16], [-2.0, 0.0, 21.57], [-5.99, 0.0, 21.57], [-7.99, 8.01, 22.99], [-3.98, 0.05, 22.97], [-3.97, 1.99, 24.47], [-7.99, 10.05, 24.38], [-6.03, 1.97, 25.79], [-5.97, -1.94, 25.8], [-1.98, -0.03, 27.49], [-6.45, 0.03, 27.26], [-4.29, 0.59, 28.17], [-3.47, 3.16, 40.28], [-6.47, 2.16, 40.75], [-6.47, 2.16, 37.38], [-3.47, 3.16, 37.19], [-3.49, 3.17, 34.07], [-6.47, 2.15, 33.94], [-6.36, 2.04, 29.96], [-3.6, 3.3, 30.92], [-5.47, 9.15, 40.28], [-8.46, 8.16, 40.75], [-8.47, 8.15, 37.38], [-5.47, 9.15, 37.19], [-5.46, 9.14, 34.0], [-8.46, 8.14, 33.98], [-8.35, 8.15, 29.75], [-5.4, 9.13, 30.8], [-11.46, -2.83, 40.28], [-2.47, 0.16, 40.75], [-2.47, 0.16, 37.38], [-11.46, -2.84, 37.19], [-11.45, -2.84, 34.07], [-2.48, 0.16, 33.99], [-2.51, 0.21, 30.56], [-11.46, -2.88, 30.92], [-9.46, 1.16, 40.28], [-12.46, 0.16, 40.75], [-12.46, 0.16, 37.38], [-9.46, 1.16, 37.19], [-9.46, 1.16, 34.08], [-12.46, 0.16, 34.12], [-12.61, 0.16, 30.89], [-9.46, 1.23, 30.96], [-13.46, 3.16, 40.28], [-4.47, 6.16, 40.75], [-4.47, 6.16, 37.38], [-13.46, 3.16, 37.19], [-13.47, 3.17, 34.05], [-4.48, 6.16, 34.06], [-4.13, 6.04, 28.85], [-13.54, 3.18, 30.86], [-11.46, 7.16, 40.28], [-14.46, 6.16, 40.75], [-14.46, 6.16, 37.38], [-11.46, 7.15, 37.19], [-11.46, 7.16, 33.99], [-14.45, 6.16, 33.98], [-14.42, 6.21, 29.82], [-11.4, 7.14, 30.72], [-5.47, -0.84, 40.28], [-8.46, -1.83, 40.75], [-8.47, -1.84, 37.38], [-5.47, -0.84, 37.19], [-5.48, -0.86, 34.01], [-8.47, -1.84, 34.04], [-9.02, -1.46, 29.34], [-5.56, -1.03, 30.82], [-7.47, 5.16, 40.28], [-10.46, 4.16, 40.75], [-10.46, 4.16, 37.38], [-7.46, 5.16, 37.19], [-7.46, 5.17, 33.98], [-10.46, 4.17, 33.93], [-10.42, 4.11, 30.21], [-7.35, 5.24, 30.7]], "relaxed_positions_A": [[-7.99, -0.0, 7.25], [-7.99, 5.71, 7.31], [-7.99, 2.28, 7.3], [-9.99, 5.99, 8.8], [-9.99, 1.99, 8.8], [-5.99, 3.99, 10.23], [-10.0, 3.99, 10.23], [-7.99, 0.0, 11.65], [-7.99, 4.0, 11.65], [-7.99, 5.99, 13.07], [-7.99, 2.0, 13.07], [-9.99, 5.99, 14.48], [-9.99, 2.0, 14.48], [-5.99, 4.0, 15.9], [-9.99, 4.0, 15.9], [-7.99, 0.0, 17.32], [-7.99, 4.0, 17.32], [-7.99, 5.99, 18.74], [-7.99, 2.0, 18.74], [-9.99, 5.99, 20.16], [-9.99, 2.0, 20.16], [-5.99, 4.0, 21.57], [-9.99, 4.0, 21.57], [-8.0, -0.01, 22.99], [-7.98, 3.99, 22.91], [-7.98, 5.94, 24.32], [-8.01, 2.05, 24.34], [-9.99, 5.94, 25.69], [-10.02, 2.11, 25.72], [-5.81, 3.92, 27.26], [-10.26, 4.08, 27.23], [-8.07, 3.58, 28.17], [-11.99, 4.0, 7.25], [-7.99, -2.28, 7.31], [-11.99, 6.28, 7.3], [-9.99, -2.0, 8.8], [-13.99, 5.99, 8.8], [-9.98, 7.99, 10.23], [-13.99, 7.99, 10.23], [-11.99, 4.0, 11.65], [-11.99, 7.99, 11.65], [-7.99, -2.0, 13.07], [-11.99, 5.99, 13.07], [-9.99, -2.0, 14.48], [-13.99, 5.99, 14.48], [-9.99, 7.99, 15.9], [-13.99, 7.99, 15.9], [-11.99, 4.0, 17.32], [-11.99, 7.99, 17.32], [-7.99, -2.0, 18.74], [-11.99, 5.99, 18.74], [-9.99, -2.0, 20.16], [-13.99, 5.99, 20.16], [-9.99, 7.99, 21.57], [-13.99, 7.99, 21.57], [-12.0, 4.0, 22.97], [-11.99, 7.98, 22.96], [-7.98, -2.03, 24.37], [-12.03, 5.99, 24.38], [-9.98, -2.07, 25.75], [-13.94, 5.99, 25.92], [-9.51, 7.91, 26.96], [-13.85, 8.03, 27.39], [-11.47, 8.44, 28.15], [-4.0, 11.99, 7.25], [-11.99, 1.71, 7.31], [-11.99, -1.71, 7.3], [-2.0, 5.99, 8.8], [-2.0, 1.99, 8.8], [-9.98, -0.0, 10.23], [-2.0, 3.99, 10.23], [0.0, 0.0, 11.65], [-11.99, 0.0, 11.65], [-11.99, 2.0, 13.07], [-11.99, -2.0, 13.07], [-2.0, 5.99, 14.48], [-2.0, 2.0, 14.48], [-9.99, 0.0, 15.9], [-2.0, 4.0, 15.9], [0.0, 0.0, 17.32], [-11.99, 0.0, 17.32], [-11.99, 2.0, 18.74], [-11.99, -2.0, 18.74], [-2.0, 5.99, 20.16], [-2.0, 2.0, 20.16], [-9.99, 0.0, 21.57], [-2.0, 4.0, 21.57], [-0.02, -0.0, 23.03], [-12.0, -0.03, 23.01], [-12.02, 2.02, 24.37], [-12.07, -2.03, 24.49], [-13.95, 2.05, 25.87], [-2.07, 2.01, 26.01], [-9.77, 0.05, 26.94], [-2.1, 4.12, 27.41], [-11.78, -0.23, 28.18], [-4.0, 4.0, 7.25], [-4.0, 9.7, 7.31], [-4.0, 6.28, 7.3], [-6.0, 9.99, 8.8], [-5.99, 5.99, 8.8], [-13.98, 3.99, 10.23], [-6.0, 7.99, 10.23], [-4.0, 4.0, 11.65], [-4.0, 7.99, 11.65], [-4.0, 9.99, 13.07], [-4.0, 5.99, 13.07], [-5.99, 9.99, 14.48], [-5.99, 5.99, 14.48], [-13.99, 4.0, 15.9], [-5.99, 7.99, 15.9], [-4.0, 4.0, 17.32], [-4.0, 7.99, 17.32], [-4.0, 9.99, 18.74], [-4.0, 5.99, 18.74], [-5.99, 9.99, 20.16], [-5.99, 5.99, 20.16], [-13.99, 4.0, 21.57], [-5.99, 7.99, 21.57], [-3.99, 4.0, 23.01], [-4.0, 8.01, 23.03], [-4.02, 10.0, 24.52], [-3.98, 6.01, 24.44], [-6.12, 10.02, 25.91], [-6.04, 5.92, 25.78], [-13.9, 3.99, 27.42], [-6.19, 7.85, 27.3], [-4.16, 9.19, 27.66], [-7.99, 7.99, 7.25], [-4.0, 1.71, 7.31], [-7.99, 10.27, 7.3], [-6.0, 2.0, 8.8], [-9.99, 9.99, 8.8], [-1.99, -0.0, 10.23], [-6.0, -0.0, 10.23], [-7.99, 7.99, 11.65], [-4.0, 0.0, 11.65], [-4.0, 2.0, 13.07], [-7.99, 9.99, 13.07], [-5.99, 2.0, 14.48], [-9.99, 9.99, 14.48], [-2.0, 0.0, 15.9], [-5.99, 0.0, 15.9], [-7.99, 7.99, 17.32], [-4.0, 0.0, 17.32], [-4.0, 2.0, 18.74], [-7.99, 9.99, 18.74], [-5.99, 2.0, 20.16], [-9.99, 9.99, 20.16], [-2.0, 0.0, 21.57], [-5.99, 0.0, 21.57], [-7.99, 8.0, 22.99], [-3.98, 0.04, 22.98], [-3.99, 2.0, 24.44], [-8.01, 10.04, 24.38], [-6.04, 1.95, 25.78], [-5.99, -1.94, 25.81], [-2.03, -0.03, 27.48], [-6.45, 0.02, 27.27], [-4.31, 0.59, 28.2], [-3.43, 3.16, 40.34], [-6.43, 2.16, 40.8], [-6.43, 2.16, 37.44], [-3.43, 3.15, 37.24], [-3.45, 3.15, 34.11], [-6.44, 2.15, 33.95], [-6.34, 2.03, 30.02], [-3.58, 3.31, 30.95], [-5.43, 9.15, 40.34], [-8.42, 8.15, 40.8], [-8.43, 8.15, 37.44], [-5.43, 9.15, 37.24], [-5.41, 9.13, 34.03], [-8.41, 8.14, 34.02], [-8.28, 8.17, 29.63], [-5.33, 9.12, 30.78], [-11.42, -2.84, 40.34], [-2.43, 0.16, 40.8], [-2.43, 0.16, 37.44], [-11.42, -2.84, 37.24], [-11.44, -2.84, 34.11], [-2.45, 0.14, 33.97], [-2.48, 0.23, 30.56], [-11.4, -2.9, 30.96], [-9.42, 1.16, 40.34], [-12.42, 0.16, 40.8], [-12.42, 0.16, 37.44], [-9.42, 1.16, 37.24], [-9.44, 1.17, 34.13], [-12.43, 0.16, 34.18], [-12.55, 0.15, 30.99], [-9.4, 1.21, 31.0], [-13.42, 3.16, 40.34], [-4.43, 6.15, 40.8], [-4.43, 6.15, 37.44], [-13.42, 3.15, 37.24], [-13.42, 3.17, 34.1], [-4.43, 6.15, 34.08], [-4.15, 5.96, 28.88], [-13.5, 3.17, 30.89], [-11.42, 7.15, 40.34], [-14.42, 6.15, 40.8], [-14.42, 6.15, 37.44], [-11.42, 7.15, 37.24], [-11.42, 7.18, 34.02], [-14.41, 6.16, 34.0], [-14.36, 6.21, 29.77], [-11.34, 7.12, 30.74], [-5.43, -0.84, 40.34], [-8.42, -1.84, 40.8], [-8.43, -1.84, 37.44], [-5.43, -0.84, 37.24], [-5.45, -0.86, 34.05], [-8.45, -1.83, 34.07], [-8.99, -1.41, 29.33], [-5.51, -1.06, 30.83], [-7.43, 5.15, 40.34], [-10.42, 4.16, 40.8], [-10.42, 4.15, 37.44], [-7.42, 5.15, 37.24], [-7.41, 5.16, 34.01], [-10.42, 4.18, 33.91], [-10.37, 4.09, 30.24], [-7.29, 5.27, 30.68]], "largest_force_eV_per_A": 0.025}, "notes_on_the_results": {"known_limit": "Against measurements of liquid metals on crystals with a gap, this method's works of separation did worse than predicting no change. They are those of ideal, clean faces, and can be many times the measured ones, above all on diamond, SiC and nitrides. ", "warnings": ["AlGaAs₂'s bare levels, and so the dipole, are those of its partly filled plane, and may be far from a real surface's. So may the line-up, where the crystals hardly bond.", "The joined cell has rearranged, moving an atom of Ga in AlGaAs₂ by 1.6 Å and an atom of La in LaTe by 2.0 Å, and another search could end elsewhere.", "Alone, the slab of AlGaAs₂ has rearranged, moving an atom of Ga by 1.2 Å. Its bare levels are that slab's, and the work is measured against it."]}, "run_times": ["structure search with the learned potential PET-MAD and D3 (224 atoms): 441 s on 16 vCPUs (AMD EPYC).", "r²SCAN+rVV10 potentials and edges of a bulk crystal in our DFT code (4 atoms): 7 s on 16 vCPUs (Intel Xeon).", "HSE06 band edges of a bulk crystal in our DFT code (4 atoms): 9 s on 16 vCPUs (AMD EPYC).", "r²SCAN+rVV10 relaxation of a slab in our DFT code, 3 runs (64 to 224 atoms): 128 to 1,517 s each on 16 vCPUs (AMD EPYC).", "r²SCAN+rVV10 single point of a slab in our DFT code, 2 runs (160 to 224 atoms): 215 to 537 s each on 60 vCPUs (Intel Xeon).", "r²SCAN+rVV10 single point of a slab in our DFT code (64 atoms): 162 s on 16 vCPUs (AMD EPYC)."]}